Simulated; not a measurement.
{"series": "Ordered monolayers: R = ethyl; bare TiN(100); 3.74 molecules per nm²", "what_changes": "the head", "about": "These values are gathered from the members' own records, and the series may have further members that aren't given here. A pair of members is compared in the methods that have both. The methods disagree on it if two put it in opposite orders, each by more than any stated margin, and it's otherwise too close to tell if one is within that margin. Signs are counted likewise. A percentage is null where the mean size is within the margin. Agreement between methods doesn't show that they're right.", "quantities": [{"quantity": "the energy of the equation, per molecule, in eV", "methods_and_checks": ["Plane-wave PAW DFT in VASP 6.6.1, at 0 K with no vibrations. rev-vdW-DF2 relaxed the structures, and r²SCAN+rVV10, optB88-vdW and BEEF-vdW are single points on those. These calculations missed our marks against measured monolayers, as their changes of work function are off by 69 to 87%, mostly too negative, and their energies are unchecked. A second, harder search of 55 random layers found a packing over 0.1 eV lower for 3 of them, by up to 0.3 eV (16%). It moved their changes of work function, which depend strongly on the packing, by about 0.14 eV (12%) on average, and by up to 1.6 eV."], "members": [{"member": "R–COOH → RCOO* + ½ H₂", "rev-vdW-DF2": -2.37, "r²SCAN+rVV10": -2.62, "optB88-vdW": -2.6, "BEEF-vdW": -2.16}, {"member": "R–PO(OH)₂ → RPO₃H* + ½ H₂", "rev-vdW-DF2": -3.15, "r²SCAN+rVV10": -3.5, "optB88-vdW": -3.41, "BEEF-vdW": -2.72}, {"member": "R–SH → RS* + ½ H₂", "rev-vdW-DF2": -1.24, "r²SCAN+rVV10": -1.39, "optB88-vdW": -1.38, "BEEF-vdW": -0.93}], "agreement": {"margin": 0.1, "all methods": {"on_each_member's_sign": {"agree": 3, "disagree": 0}, "on_each_pair's_order": {"agree": 3, "disagree": 0}}, "r²SCAN+rVV10 against rev-vdW-DF2": {"on_each_member's_sign": {"agree": 3, "disagree": 0}, "on_each_pair's_order": {"agree": 3, "disagree": 0}, "mean_difference": -0.25, "mean_absolute_difference_as_percent_of_the_mean_size": 11.1, "mean_absolute_difference_in_changes_between_members_as_percent_of_their_mean_size": 10.5}, "optB88-vdW against rev-vdW-DF2": {"on_each_member's_sign": {"agree": 3, "disagree": 0}, "on_each_pair's_order": {"agree": 3, "disagree": 0}, "mean_difference": -0.21, "mean_absolute_difference_as_percent_of_the_mean_size": 9.3, "mean_absolute_difference_in_changes_between_members_as_percent_of_their_mean_size": 6.3}, "BEEF-vdW against rev-vdW-DF2": {"on_each_member's_sign": {"agree": 3, "disagree": 0}, "on_each_pair's_order": {"agree": 3, "disagree": 0}, "mean_difference": 0.317, "mean_absolute_difference_as_percent_of_the_mean_size": 14.1, "mean_absolute_difference_in_changes_between_members_as_percent_of_their_mean_size": 11.5}}}, {"quantity": "the change of work function, in eV", "methods_and_checks": ["Plane-wave PAW DFT in VASP 6.6.1, at 0 K with no vibrations. rev-vdW-DF2 relaxed the structures, and r²SCAN+rVV10, optB88-vdW and BEEF-vdW are single points on those. These calculations missed our marks against measured monolayers, as their changes of work function are off by 69 to 87%, mostly too negative, and their energies are unchecked. A second, harder search of 55 random layers found a packing over 0.1 eV lower for 3 of them, by up to 0.3 eV (16%). It moved their changes of work function, which depend strongly on the packing, by about 0.14 eV (12%) on average, and by up to 1.6 eV."], "members": [{"member": "R–COOH → RCOO* + ½ H₂", "rev-vdW-DF2": 0.07, "r²SCAN+rVV10": 0.18, "optB88-vdW": 0.12, "BEEF-vdW": 0.22}, {"member": "R–PO(OH)₂ → RPO₃H* + ½ H₂", "rev-vdW-DF2": 0.34, "r²SCAN+rVV10": 0.49, "optB88-vdW": 0.38, "BEEF-vdW": 0.49}, {"member": "R–SH → RS* + ½ H₂", "rev-vdW-DF2": 0.84, "r²SCAN+rVV10": 1.03, "optB88-vdW": 0.88, "BEEF-vdW": 0.98}], "agreement": {"margin": 0.3, "all methods": {"on_each_member's_sign": {"agree": 2, "disagree": 0, "too_close_to_tell": 1}, "on_each_pair's_order": {"agree": 2, "disagree": 0, "too_close_to_tell": 1}}, "r²SCAN+rVV10 against rev-vdW-DF2": {"on_each_member's_sign": {"agree": 2, "disagree": 0, "too_close_to_tell": 1}, "on_each_pair's_order": {"agree": 2, "disagree": 0, "too_close_to_tell": 1}, "mean_difference": 0.15, "mean_absolute_difference_as_percent_of_the_mean_size": 36.0, "mean_absolute_difference_in_changes_between_members_as_percent_of_their_mean_size": 10.4}, "optB88-vdW against rev-vdW-DF2": {"on_each_member's_sign": {"agree": 2, "disagree": 0, "too_close_to_tell": 1}, "on_each_pair's_order": {"agree": 2, "disagree": 0, "too_close_to_tell": 1}, "mean_difference": 0.0433, "mean_absolute_difference_as_percent_of_the_mean_size": 10.4, "mean_absolute_difference_in_changes_between_members_as_percent_of_their_mean_size": 1.3}, "BEEF-vdW against rev-vdW-DF2": {"on_each_member's_sign": {"agree": 2, "disagree": 0, "too_close_to_tell": 1}, "on_each_pair's_order": {"agree": 2, "disagree": 0, "too_close_to_tell": 1}, "mean_difference": 0.147, "mean_absolute_difference_as_percent_of_the_mean_size": 35.2, "mean_absolute_difference_in_changes_between_members_as_percent_of_their_mean_size": 1.3}}}]}